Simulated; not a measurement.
{"subject": "Diffusion of the O interstitial, at charge 0, along the (110) twin boundary of ZrO2 (monoclinic)", "series": ["Interstitials diffusing along the (110) twin boundary of ZrO2 (monoclinic), in which the moving element or its charge changes", "Diffusion of the O interstitial, at charge 0, along grain boundaries of ZrO2 (monoclinic), in which the boundary changes"], "method": "Plane-wave PAW r²SCAN, at a cutoff of 540 eV, with no spin–orbit coupling, zero-point energy, tunnelling or entropy. The periodic cell has 360 sites and one defect, 9.6 Å from its images. Its size is fixed, as are the atoms at its second boundary, 17.4 Å away on one side and 19.0 Å on the other side. The perfect crystal's cell has 240 sites, and meshes that are about as dense. A learned potential proposed the defect's forms and the hops between them, some of several atoms at once, within about 4.5 Å of the boundary. An optimiser of ours then relaxed on r²SCAN's forces the forms that might be lowest, and the forms and saddles of the lowest routes, aiming at 0.03 eV/Å, on 2 k-points and with a Gaussian smearing of 0.01 eV. Those runs had no spin. Hops in which atoms pass from site to site in a ring round the cell were left out. Each relaxed hop was traced from end to end, in steps that move no atom by more than about 0.7 Å, so a short one may have no points but its ends and its top. No frequencies were calculated. Each energy is a single point on 2 k-points, with a search for lower electronic states, extrapolated from a smearing of 0.01 eV. In the hybrids that search is the program's lighter one. The other methods are such single points on r²SCAN's deciding structures, on 2 k-points, scaled to their own volume of ZrO2: HSE06 (510 eV, lengths × 0.9964), DD-PBE0 (510 eV, lengths × 0.998) and PBEsol (510 eV, lengths × 0.9955). Lengths, charges and moments are r²SCAN's. DD-PBE0 is a dielectric-dependent hybrid, whose share of exact exchange, 0.206, is one over r²SCAN's electronic permittivity of the host. Levels are means over the k-points, counted from the perfect crystal's valence edge. One with little share near the defect is the host's. A route is a chain of hops that carries the defect on without end, at least partly along the named direction, and its migration barrier is its highest point over that defect's lowest form. Of the host's atoms only O was sent from site to site, so forms and routes with antisites weren't sought, though any that turned up count. They could raise or lower the barrier. The clean boundary has the crystal's composition, and a strongly bound defect may mean that a real one doesn't. Each migration barrier counts from the lowest state in its own cell, so where the boundary binds the mover it can have a higher one than the crystal and still carry more.", "known_errors": "In random cases with a gap, a second search, twice as hard and on another potential, changed the easiest direction's value by 0.14 eV on average (10% of the mean value), and by over 0.1 eV in 2 of 12, and the other direction's by 0.05 eV on average (3% of the mean value), and by over 0.1 eV in 1 of 10. In tests, mostly of metals' grain boundaries, a new search in a cell of about twice the area changed the easiest direction's value by 0.15 eV on average (8% of the mean value), and by over 0.1 eV in 7 of 12, and the other direction's by 0.13 eV on average (6% of the mean value), and by over 0.1 eV in 3 of 11. One ordered boundary or interface at 0 K isn't a real one, which is more disordered and has many routes.", "lab_check": "This sort missed its lab check, of migration barriers in oxides. The mean error of r²SCAN was 2.69 eV for 6 measured activation energies, none in HfO₂ (75% of their size, with all of ours too low). Differences between movers in one oxide were off by 2.33 eV, or 166% of their measured size. A measured one can include the cost of forming the defect, which a migration barrier doesn't.", "clean_boundary": {"method": "r²SCAN", "crystal": "monoclinic", "disorientation_deg": 91.57, "energy_J_m2": 0.455, "excess_volume_A": 0.0, "work_of_separation_J_m2": 2.6, "roomiest_hole_radius_A": 2.17, "roomiest_hole_radius_in_the_bulk_A": 2.04, "repeat_in_coincidence_cells": 1, "found_by": "A search of 4,700 trials on interatomic potentials, ranked by the learned PET-MAD, varied the grains' slide, the boundary's number of atoms and its repeat, at the crystal's composition. r²SCAN relaxed the lowest candidates, and this is the lowest of those that ended soundly, or the simplest that ties with it. A candidate whose thin grains transformed to their middles fell lower, so this form is metastable in this cell.", "electron's_potential_in_the_upper_grain_over_the_lower_eV": 0.09, "parted_cell": "That work of separation is for a cut that may need a longer repeat, with the half of the parted cell around its second boundary held."}, "gap_of_the_perfect_crystal_eV": {"r²SCAN": 4.15, "HSE06": 5.25, "DD-PBE0": 5.58, "PBEsol": 3.64}, "in_the_perfect_crystal": [{"defect": "the O interstitial", "searched": {"PET-MAD": {"starts": 114, "forms": 6, "paths": 287}, "r²SCAN": {"forms": 4, "paths": 1, "further_tops_looked_at": 18}}, "forms": [{"form": "A", "O_atom_farthest_off_a_site": {"neighbours_A": {"O": [1.47]}, "next_atom_beyond_those_A": 2.2, "Voronoi_volume_A3": 10.9, "from_the_nearest_O_site_A": 0.78, "Bader_charge_e": -0.71}, "levels": {"r²SCAN": {"highest_filled": {"eV": 0.12, "share_near_the_defect": 0.51}, "lowest_empty": {"eV": 4.29, "share_near_the_defect": 0.05}}, "HSE06": {"highest_filled": {"eV": 0.08, "share_near_the_defect": 0.35}, "lowest_empty": {"eV": 5.41, "share_near_the_defect": 0.05}}}, "over_the_lowest_form_eV": {"r²SCAN": 0.0}}, {"form": "B", "O_atom_farthest_off_a_site": {"neighbours_A": {"O": [1.44]}, "next_atom_beyond_those_A": 2.1, "Voronoi_volume_A3": 10.3, "from_the_nearest_O_site_A": 1.09, "Bader_charge_e": -0.64}, "host_atoms_well_off_their_sites": 1, "levels": {"r²SCAN": {"highest_filled": {"eV": -0.03, "share_near_the_defect": 0.21}, "lowest_empty": {"eV": 4.23, "share_near_the_defect": 0.04}}}, "over_the_lowest_form_eV": {"r²SCAN": 0.84}}, {"form": "C", "O_atom_farthest_off_a_site": {"neighbours_A": {"O": [1.46]}, "next_atom_beyond_those_A": 2.11, "Voronoi_volume_A3": 9.9, "from_the_nearest_O_site_A": 0.85, "Bader_charge_e": -0.74}, "host_atoms_well_off_their_sites": 1, "levels": {"r²SCAN": {"highest_filled": {"eV": -0.02, "share_near_the_defect": 0.2}, "lowest_empty": {"eV": 4.22, "share_near_the_defect": 0.05}}}, "over_the_lowest_form_eV": {"r²SCAN": 1.01}}, {"form": "D", "O_atom_farthest_off_a_site": {"neighbours_A": {"O": [1.42]}, "next_atom_beyond_those_A": 2.17, "Voronoi_volume_A3": 10.2, "from_the_nearest_O_site_A": 0.86, "Bader_charge_e": -0.69}, "host_atoms_well_off_their_sites": 1, "levels": {"r²SCAN": {"highest_filled": {"eV": -0.07, "share_near_the_defect": 0.21}, "lowest_empty": {"eV": 4.19, "share_near_the_defect": 0.06}}}, "over_the_lowest_form_eV": {"r²SCAN": 1.03}}], "main_hops": [{"hop": 1, "between_forms": ["A", "A"], "atoms_that_move_A": [["O", 2.03]], "O_at_the_top": {"neighbours_A": {"O": [1.79, 1.89], "Zr": [2.05]}, "next_atom_beyond_those_A": 2.4, "Voronoi_volume_A3": 10.8, "Bader_charge_e": -0.68}, "levels": {"r²SCAN": {"highest_filled": {"eV": 0.08, "share_near_the_defect": 0.58}, "lowest_empty": {"eV": 2.75, "share_near_the_defect": 0.94}}, "HSE06": {"highest_filled": {"eV": 0.19, "share_near_the_defect": 0.73}, "lowest_empty": {"eV": 4.02, "share_near_the_defect": 0.93}}}, "top_over_its_two_ends_eV": {"r²SCAN": [0.95, 0.95]}, "top_over_the_lowest_form_eV": {"r²SCAN": 0.95}}], "lowest_route_in_any_direction": {"hops_in_a_repeat": 2, "repeat_A": 5.33, "highest_hop": 1, "migration_barrier_eV": {"r²SCAN": 0.95, "HSE06": 1.3, "DD-PBE0": 1.23, "PBEsol": 0.81}}}], "at_the_boundary": [{"defect": "the O interstitial", "searched": {"PET-MAD": {"starts": 287, "forms": 84, "paths": 1497}, "r²SCAN": {"forms": 12, "paths": 8, "further_tops_looked_at": 15}}, "forms": [{"form": "A", "O_atom_farthest_off_a_site": {"height_A": 0.18, "neighbours_A": {"O": [1.47]}, "next_atom_beyond_those_A": 2.08, "Voronoi_volume_A3": 11.3, "from_the_nearest_O_site_A": 0.82, "Bader_charge_e": -0.7}, "host_atoms_well_off_their_sites": 1, "levels": {"r²SCAN": {"highest_filled": {"eV": 0.04, "share_near_the_defect": 0.24}, "lowest_empty": {"eV": 4.29, "share_near_the_defect": 0.11}}, "HSE06": {"highest_filled": {"eV": 0.03, "share_near_the_defect": 0.1}, "lowest_empty": {"eV": 5.41, "share_near_the_defect": 0.02}}}, "over_the_lowest_form_eV": {"r²SCAN": 0.0}}, {"form": "B", "O_atom_farthest_off_a_site": {"height_A": 1.75, "neighbours_A": {"O": [1.46]}, "next_atom_beyond_those_A": 2.11, "Voronoi_volume_A3": 11.4, "from_the_nearest_O_site_A": 1.24, "Bader_charge_e": -0.66}, "host_atoms_well_off_their_sites": 1, "levels": {"r²SCAN": {"highest_filled": {"eV": 0.31, "share_near_the_defect": 0.86}, "lowest_empty": {"eV": 4.25, "share_near_the_defect": 0.14}}, "HSE06": {"highest_filled": {"eV": 0.2, "share_near_the_defect": 0.82}, "lowest_empty": {"eV": 5.37, "share_near_the_defect": 0.09}}}, "over_the_lowest_form_eV": {"r²SCAN": 0.04}}, {"form": "C", "O_atom_farthest_off_a_site": {"height_A": 2.03, "neighbours_A": {"O": [1.45]}, "next_atom_beyond_those_A": 2.09, "Voronoi_volume_A3": 11.1, "from_the_nearest_O_site_A": 0.96, "Bader_charge_e": -0.67}, "host_atoms_well_off_their_sites": 1, "levels": {"r²SCAN": {"highest_filled": {"eV": 0.08, "share_near_the_defect": 0.72}, "lowest_empty": {"eV": 4.3, "share_near_the_defect": 0.01}}}, "over_the_lowest_form_eV": {"r²SCAN": 0.05}}, {"form": "D", "O_atom_farthest_off_a_site": {"height_A": 2.45, "neighbours_A": {"O": [1.48]}, "next_atom_beyond_those_A": 2.08, "Voronoi_volume_A3": 11.3, "from_the_nearest_O_site_A": 1.11, "Bader_charge_e": -0.69}, "host_atoms_well_off_their_sites": 1, "levels": {"r²SCAN": {"highest_filled": {"eV": 0.12, "share_near_the_defect": 0.68}, "lowest_empty": {"eV": 4.34, "share_near_the_defect": 0.13}}}, "over_the_lowest_form_eV": {"r²SCAN": 0.07}}, {"form": "E", "O_atom_farthest_off_a_site": {"height_A": 4.37, "neighbours_A": {"O": [1.47]}, "next_atom_beyond_those_A": 2.1, "Voronoi_volume_A3": 11.6, "from_the_nearest_O_site_A": 1.3, "Bader_charge_e": -0.66}, "host_atoms_well_off_their_sites": 1, "levels": {"r²SCAN": {"highest_filled": {"eV": 0.34, "share_near_the_defect": 0.87}, "lowest_empty": {"eV": 4.3, "share_near_the_defect": 0.2}}}, "over_the_lowest_form_eV": {"r²SCAN": 0.18}}, {"form": "F", "O_atom_farthest_off_a_site": {"height_A": 3.05, "neighbours_A": {"O": [1.48]}, "next_atom_beyond_those_A": 2.15, "Voronoi_volume_A3": 9.9, "from_the_nearest_O_site_A": 0.98, "Bader_charge_e": -0.7}, "host_atoms_well_off_their_sites": 1, "levels": {"r²SCAN": {"highest_filled": {"eV": 0.08, "share_near_the_defect": 0.24}, "lowest_empty": {"eV": 4.3, "share_near_the_defect": 0.3}}}, "over_the_lowest_form_eV": {"r²SCAN": 0.4}}, {"form": "G", "O_atom_farthest_off_a_site": {"height_A": 0.05, "neighbours_A": {"O": [1.46]}, "next_atom_beyond_those_A": 2.17, "Voronoi_volume_A3": 11.0, "from_the_nearest_O_site_A": 1.18, "Bader_charge_e": -0.67}, "host_atoms_well_off_their_sites": 1, "levels": {"r²SCAN": {"highest_filled": {"eV": 0.21, "share_near_the_defect": 0.75}, "lowest_empty": {"eV": 4.34, "share_near_the_defect": 0.04}}}, "over_the_lowest_form_eV": {"r²SCAN": 0.46}}, {"form": "H", "O_atom_farthest_off_a_site": {"height_A": 0.49, "neighbours_A": {"O": [1.48]}, "next_atom_beyond_those_A": 2.16, "Voronoi_volume_A3": 9.3, "from_the_nearest_O_site_A": 1.19, "Bader_charge_e": -0.7}, "host_atoms_well_off_their_sites": 1, "levels": {"r²SCAN": {"highest_filled": {"eV": -0.01, "share_near_the_defect": 0.03}, "lowest_empty": {"eV": 4.15, "share_near_the_defect": 0.67}}}, "over_the_lowest_form_eV": {"r²SCAN": 0.53}}], "main_hops": [{"hop": 1, "between_forms": ["F", "C"], "atoms_that_move_A": [["O", 1.91]], "O_at_the_top": {"height_A": 2.93, "neighbours_A": {"O": [1.47]}, "next_atom_beyond_those_A": 2.1, "Voronoi_volume_A3": 11.4, "Bader_charge_e": -0.67}, "levels": {"r²SCAN": {"highest_filled": {"eV": 0.2, "share_near_the_defect": 0.81}, "lowest_empty": {"eV": 4.24, "share_near_the_defect": 0.71}}}, "top_over_its_two_ends_eV": {"r²SCAN": [0.55, 0.89]}, "top_over_the_lowest_form_eV": {"r²SCAN": 0.95}}, {"hop": 2, "between_forms": ["G", "D"], "atoms_that_move_A": [["O", 1.96], ["O", 1.7]], "O_at_the_top": {"height_A": 2.06, "neighbours_A": {"O": [1.88, 1.88], "Zr": [2.0]}, "next_atom_beyond_those_A": 2.61, "Voronoi_volume_A3": 11.1, "Bader_charge_e": -0.65}, "levels": {"r²SCAN": {"highest_filled": {"eV": 0.03, "share_near_the_defect": 0.12}, "lowest_empty": {"eV": 2.56, "share_near_the_defect": 0.97}}}, "top_over_its_two_ends_eV": {"r²SCAN": [0.76, 1.16]}, "top_over_the_lowest_form_eV": {"r²SCAN": 1.22}}, {"hop": 3, "between_forms": ["F", "D"], "atoms_that_move_A": [["O", 2.32], ["O", 1.06], ["O", 0.91]], "O_at_the_top": {"height_A": 3.36, "neighbours_A": {"O": [1.86, 1.87], "Zr": [2.04]}, "next_atom_beyond_those_A": 2.56, "Voronoi_volume_A3": 11.7, "Bader_charge_e": -0.71}, "levels": {"r²SCAN": {"highest_filled": {"eV": 0.07, "share_near_the_defect": 0.49}, "lowest_empty": {"eV": 2.44, "share_near_the_defect": 0.98}}}, "top_over_its_two_ends_eV": {"r²SCAN": [0.88, 1.21]}, "top_over_the_lowest_form_eV": {"r²SCAN": 1.28}}, {"hop": 4, "between_forms": ["F", "D"], "atoms_that_move_A": [["O", 2.1]], "O_at_the_top": {"height_A": 3.05, "neighbours_A": {"O": [1.79, 1.93], "Zr": [2.04]}, "next_atom_beyond_those_A": 2.31, "Voronoi_volume_A3": 11.1, "Bader_charge_e": -0.73}, "levels": {"r²SCAN": {"highest_filled": {"eV": 0.14, "share_near_the_defect": 0.54}, "lowest_empty": {"eV": 2.53, "share_near_the_defect": 0.92}}, "HSE06": {"highest_filled": {"eV": 0.25, "share_near_the_defect": 0.62}, "lowest_empty": {"eV": 3.75, "share_near_the_defect": 0.92}}}, "top_over_its_two_ends_eV": {"r²SCAN": [1.05, 1.38]}, "top_over_the_lowest_form_eV": {"r²SCAN": 1.45}}, {"hop": 5, "between_forms": ["G", "C"], "atoms_that_move_A": [["O", 2.31], ["O", 0.88]], "O_at_the_top": {"height_A": 0.53, "neighbours_A": {"O": [1.85, 1.87], "Zr": [2.03, 2.06]}, "next_atom_beyond_those_A": 2.73, "Voronoi_volume_A3": 11.3, "Bader_charge_e": -0.75}, "levels": {"r²SCAN": {"highest_filled": {"eV": 0.04, "share_near_the_defect": 0.44}, "lowest_empty": {"eV": 2.79, "share_near_the_defect": 0.96}}, "HSE06": {"highest_filled": {"eV": 0.13, "share_near_the_defect": 0.8}, "lowest_empty": {"eV": 4.0, "share_near_the_defect": 0.96}}}, "top_over_its_two_ends_eV": {"r²SCAN": [1.04, 1.45]}, "top_over_the_lowest_form_eV": {"r²SCAN": 1.5}}], "lowest_route_along_[001]": {"hops_in_a_repeat": 2, "repeat_A": {"[001]": 5.33, "normal to [001]": 0.0}, "highest_hop": 4, "migration_barrier_eV": {"r²SCAN": 1.45, "HSE06": 1.87, "DD-PBE0": 1.81, "PBEsol": 1.21}}, "lowest_route_along_the_normal_to_[001]": {"hops_in_a_repeat": 4, "repeat_A": {"[001]": 6.17, "normal to [001]": 7.29}, "highest_hop": 5, "migration_barrier_eV": {"r²SCAN": 1.5, "HSE06": 1.92, "DD-PBE0": 1.85, "PBEsol": 1.26}}}], "result": {"in the perfect crystal": {"migration_barrier_eV": {"r²SCAN": 0.95, "HSE06": 1.3, "DD-PBE0": 1.23, "PBEsol": 0.81}}, "along [001]": {"migration_barrier_eV": {"r²SCAN": 1.45, "HSE06": 1.87, "DD-PBE0": 1.81, "PBEsol": 1.21}}, "along the normal to [001]": {"migration_barrier_eV": {"r²SCAN": 1.5, "HSE06": 1.92, "DD-PBE0": 1.85, "PBEsol": 1.26}}, "segregation_energy_eV_negative_if_bound": {"r²SCAN": -0.34, "HSE06": -0.4, "DD-PBE0": -0.41, "PBEsol": -0.28}, "easiest_top_over_the_lowest_state_in_the_perfect_crystal_eV": {"r²SCAN": 1.11, "HSE06": 1.48, "DD-PBE0": 1.4, "PBEsol": 0.92}, "easiest_direction_less_the_perfect_crystal_eV": {"r²SCAN": 0.5, "HSE06": 0.57, "DD-PBE0": 0.58, "PBEsol": 0.4}, "agreement": "The methods agree on the sign. In r²SCAN, HSE06, DD-PBE0 and PBEsol the migration barrier is higher along the boundary. They span 0.18 eV, or 31% of the largest.", "with_the_segregation_energy_counted": {"about": "That difference plus the segregation energy is the change in the activation energy of the flux that this defect carries, while it's dilute and in equilibrium with the perfect crystal. A strongly bound one soon fills its sites, and then gains less. Another defect may carry more.", "easiest_direction_less_the_perfect_crystal_eV": {"r²SCAN": 0.16, "HSE06": 0.18, "DD-PBE0": 0.17, "PBEsol": 0.11}, "agreement": "The methods agree on the sign. In r²SCAN, HSE06, DD-PBE0 and PBEsol that flux has a higher activation energy along the boundary. They span 0.07 eV, or 39% of the largest."}, "log10_rates": {"about": "The common logarithm of (kT/h) exp(−E/kT), per second, with that migration barrier as E. The prefactor is assumed, and entropies and correlation are left out, so it may be off by a few powers of ten. It's for a defect that is already there.", "at_400_C": {"easiest direction": {"r²SCAN": 2.3, "HSE06": -0.9, "DD-PBE0": -0.4, "PBEsol": 4.1, "spread": 5.0}, "perfect crystal": {"r²SCAN": 6.0, "HSE06": 3.4, "DD-PBE0": 3.9, "PBEsol": 7.1, "spread": 3.7}}, "at_1000_C": {"easiest direction": {"r²SCAN": 7.7, "HSE06": 6.0, "DD-PBE0": 6.3, "PBEsol": 8.6, "spread": 2.6}, "perfect crystal": {"r²SCAN": 9.7, "HSE06": 8.3, "DD-PBE0": 8.6, "PBEsol": 10.2, "spread": 1.9}}}}, "structures": {"of": "the O interstitial, at the boundary, relaxed in r²SCAN", "cell_A": [[9.8187, 7.2902, 0.0], [-6.1726, 7.2902, 0.0], [0.5484, -3.6108, 36.442]], "boundary_at_z_A": 18.22, "symbols": "Zr Zr Zr Zr Zr Zr Zr Zr Zr Zr Zr Zr O O O O O O O O O O O O O O O O O O O O O O O O O O O Zr Zr Zr Zr Zr Zr Zr Zr Zr Zr Zr Zr Zr Zr Zr Zr Zr Zr Zr Zr Zr Zr Zr Zr Zr Zr Zr Zr Zr Zr Zr Zr Zr Zr Zr Zr Zr Zr Zr Zr Zr Zr Zr Zr Zr Zr Zr Zr Zr Zr Zr Zr Zr Zr Zr Zr Zr Zr Zr Zr Zr Zr Zr Zr Zr Zr Zr Zr Zr Zr Zr Zr Zr Zr Zr Zr Zr Zr Zr Zr Zr Zr Zr Zr Zr Zr Zr Zr Zr Zr Zr Zr Zr Zr Zr Zr Zr Zr Zr Zr Zr Zr Zr Zr Zr Zr Zr Zr O O O O O O O O O O O O O O O O O O O O O O O O O O O O O O O O O O O O O O O O O O O O O O O O O O O O O O O O O O O O O O O O O O O O O O O O O O O O O O O O O O O O O O O O O O O O O O O O O O O O O O O O O O O O O O O O O O O O O O O O O O O O O O O O O O O O O O O O O O O O O O O O O O O O O O O O O O O O O O O O O O O O O O O O O O O O O O O O O O O O O O O O O O O O O O O O O O O O O O O O O O O O O O O O O O O O O O", "lowest_form_A": [[4.79, 2.62, 1.3], [3.91, 6.43, 1.41], [2.05, 1.29, 35.96], [2.68, -2.44, 36.03], [3.94, 9.91, 1.3], [3.06, 13.72, 1.41], [1.2, 8.58, 35.96], [1.83, 4.85, 36.03], [9.27, 9.91, 1.3], [8.4, 13.72, 1.41], [6.54, 8.58, 35.96], [7.16, 4.85, 36.03], [0.61, 0.87, 1.27], [3.28, 0.9, 1.29], [-0.18, 4.75, 1.32], [2.45, 4.89, 1.36], [1.06, 2.87, 2.79], [0.92, 2.97, 35.71], [3.59, 2.89, 35.89], [4.34, -1.02, 35.93], [1.64, -0.72, 36.26], [-0.23, 8.16, 1.27], [2.44, 8.19, 1.29], [-1.02, 12.04, 1.32], [1.61, 12.19, 1.36], [0.22, 10.16, 2.79], [0.08, 10.26, 35.71], [2.75, 10.18, 35.89], [3.49, 6.27, 35.93], [0.8, 6.57, 36.26], [5.1, 8.16, 1.27], [7.77, 8.19, 1.29], [4.31, 12.04, 1.32], [6.94, 12.19, 1.36], [5.54, 10.16, 2.79], [5.41, 10.26, 35.71], [8.08, 10.18, 35.89], [8.82, 6.27, 35.93], [6.13, 6.57, 36.26], [2.09, 1.13, 2.97], [1.34, 4.89, 3.08], [4.03, 6.23, 4.97], [4.0, 2.76, 5.15], [1.36, 4.7, 6.52], [1.33, 1.22, 6.71], [4.04, 2.53, 8.62], [3.16, 6.35, 8.81], [1.38, 0.97, 10.15], [0.5, 4.8, 10.34], [4.05, -1.19, 12.26], [3.18, 2.63, 12.42], [0.54, 4.55, 13.81], [0.5, 1.07, 13.98], [3.19, 2.41, 15.81], [3.26, -1.12, 16.05], [0.65, 0.86, 17.52], [-0.3, 4.65, 17.72], [3.21, -1.24, 19.45], [2.93, 2.36, 19.59], [0.26, 1.04, 21.37], [0.34, 4.5, 21.61], [2.98, 2.54, 22.99], [3.85, -1.24, 23.17], [0.3, 4.74, 25.08], [1.18, 0.92, 25.25], [3.81, -1.0, 26.6], [3.85, 2.47, 26.79], [1.15, 1.18, 28.71], [2.03, -2.64, 28.9], [3.82, 2.73, 30.25], [4.7, -1.09, 30.42], [2.0, -2.39, 32.33], [2.02, 1.1, 32.52], [4.67, -0.84, 33.88], [4.72, 2.63, 34.12], [1.25, 8.42, 2.97], [0.5, 12.18, 3.08], [3.19, 13.52, 4.97], [3.16, 10.05, 5.16], [0.51, 11.99, 6.52], [0.49, 8.51, 6.72], [3.2, 9.82, 8.63], [2.31, 13.63, 8.81], [0.54, 8.27, 10.16], [-0.34, 12.09, 10.35], [3.22, 6.1, 12.25], [2.33, 9.92, 12.46], [-0.3, 11.86, 13.83], [-0.34, 8.37, 14.0], [2.39, 9.69, 15.9], [2.42, 6.17, 16.0], [-0.11, 8.02, 17.52], [-1.15, 12.1, 17.73], [2.33, 6.11, 19.45], [2.11, 9.63, 19.58], [-0.58, 8.3, 21.36], [-0.52, 11.79, 21.6], [2.13, 9.84, 22.98], [3.0, 6.05, 23.17], [-0.55, 12.03, 25.08], [0.34, 8.21, 25.24], [2.97, 6.3, 26.6], [3.0, 9.76, 26.79], [0.31, 8.47, 28.71], [1.19, 4.65, 28.9], [2.97, 10.02, 30.25], [3.86, 6.2, 30.42], [1.15, 4.9, 32.33], [1.18, 8.39, 32.52], [3.83, 6.44, 33.88], [3.88, 9.92, 34.12], [6.58, 8.42, 2.97], [5.83, 12.18, 3.08], [8.52, 13.52, 4.97], [8.48, 10.05, 5.16], [5.84, 11.99, 6.53], [5.82, 8.51, 6.72], [8.53, 9.82, 8.63], [7.64, 13.64, 8.81], [5.87, 8.27, 10.16], [4.99, 12.08, 10.35], [8.54, 6.09, 12.25], [7.66, 9.92, 12.45], [5.04, 11.84, 13.83], [5.0, 8.38, 14.0], [7.72, 9.69, 15.89], [7.74, 6.19, 16.04], [5.12, 8.19, 17.53], [4.19, 11.97, 17.72], [7.71, 6.08, 19.45], [7.41, 9.66, 19.57], [4.76, 8.32, 21.38], [4.82, 11.79, 21.61], [7.46, 9.85, 22.99], [8.33, 6.05, 23.16], [4.78, 12.03, 25.08], [5.67, 8.21, 25.25], [8.3, 6.3, 26.6], [8.34, 9.76, 26.79], [5.64, 8.47, 28.71], [6.52, 4.65, 28.9], [8.3, 10.02, 30.25], [9.19, 6.2, 30.42], [6.48, 4.9, 32.33], [6.5, 8.39, 32.52], [9.16, 6.44, 33.88], [9.2, 9.92, 34.12], [3.76, 2.54, 3.12], [2.81, 6.59, 3.25], [0.12, 6.58, 3.25], [2.56, 4.51, 4.77], [-0.1, 4.47, 4.8], [2.36, 1.39, 4.97], [5.02, 1.0, 5.31], [0.39, 6.48, 6.3], [3.07, 5.99, 6.78], [0.11, 2.98, 6.91], [2.78, 2.95, 6.94], [2.6, 0.79, 8.38], [5.26, 0.75, 8.42], [1.44, 5.08, 8.55], [4.1, 4.55, 9.06], [0.44, 2.77, 9.89], [3.11, 2.23, 10.41], [5.45, -0.72, 10.55], [2.78, -0.76, 10.59], [1.77, 4.36, 12.01], [4.43, 4.33, 12.06], [1.44, 1.35, 12.17], [4.11, 0.84, 12.71], [0.41, -0.96, 13.6], [2.23, 5.85, 14.01], [4.62, 2.86, 14.18], [1.96, 2.81, 14.19], [1.75, 0.69, 15.68], [4.44, 0.67, 15.74], [0.71, 4.8, 15.84], [3.4, 4.44, 16.24], [2.27, 2.26, 17.62], [4.85, 2.18, 18.4], [2.06, -0.9, 17.75], [4.72, -0.87, 17.8], [3.39, 4.39, 19.15], [0.69, 4.67, 19.54], [1.31, 0.89, 19.55], [3.94, 0.62, 20.01], [1.76, 2.76, 21.26], [4.41, 2.81, 21.26], [2.79, -1.45, 21.44], [5.45, -1.05, 21.71], [3.98, 0.78, 22.82], [1.27, 1.24, 23.2], [4.23, 4.3, 23.36], [1.55, 4.32, 23.4], [2.58, -0.82, 24.84], [5.26, -0.78, 24.87], [2.88, 2.21, 25.01], [0.23, 2.71, 25.5], [3.9, 4.5, 26.34], [2.08, -2.26, 26.88], [5.08, 0.7, 26.99], [2.41, 0.74, 27.04], [2.59, 2.91, 28.46], [-0.08, 2.95, 28.51], [3.76, -1.38, 28.63], [1.1, -0.84, 29.16], [4.76, 0.94, 30.0], [2.11, 1.46, 30.5], [0.59, -2.86, 30.64], [3.26, -2.82, 30.67], [3.44, -0.66, 32.11], [0.77, -0.64, 32.15], [3.72, 2.41, 32.29], [1.03, 2.87, 32.72], [5.75, -2.59, 33.82], [3.09, -2.26, 34.05], [0.57, 0.86, 34.25], [3.22, 0.9, 34.27], [2.92, 9.83, 3.12], [1.96, 13.88, 3.25], [-0.73, 13.87, 3.25], [1.72, 11.8, 4.77], [-0.94, 11.76, 4.8], [1.52, 8.68, 4.97], [4.18, 8.28, 5.31], [-0.45, 13.77, 6.3], [2.23, 13.28, 6.78], [-0.73, 10.27, 6.91], [1.93, 10.24, 6.95], [1.76, 8.09, 8.39], [4.42, 8.04, 8.42], [0.6, 12.37, 8.55], [3.26, 11.84, 9.07], [-0.4, 10.06, 9.9], [2.26, 9.53, 10.43], [4.61, 6.57, 10.55], [1.94, 6.53, 10.59], [0.92, 11.66, 12.03], [3.59, 11.62, 12.06], [0.6, 8.65, 12.2], [3.28, 8.13, 12.71], [-0.44, 6.34, 13.6], [1.4, 13.15, 14.03], [3.79, 10.15, 14.2], [1.12, 10.11, 14.24], [0.95, 7.96, 15.66], [3.62, 7.99, 15.71], [-0.16, 12.21, 15.85], [2.55, 11.71, 16.27], [1.39, 9.47, 17.68], [3.96, 9.87, 17.57], [1.21, 6.35, 17.7], [3.85, 6.5, 17.76], [2.55, 11.64, 19.18], [-0.15, 12.0, 19.53], [0.59, 7.95, 19.63], [3.22, 7.97, 19.84], [0.91, 10.03, 21.21], [3.57, 10.1, 21.25], [1.96, 5.86, 21.43], [4.61, 6.25, 21.68], [3.11, 8.08, 22.77], [0.43, 8.54, 23.2], [3.38, 11.59, 23.35], [0.7, 11.6, 23.37], [1.74, 6.47, 24.83], [4.41, 6.51, 24.86], [2.05, 9.49, 25.0], [-0.61, 10.0, 25.49], [3.05, 11.78, 26.34], [1.24, 5.03, 26.88], [4.23, 7.99, 27.0], [1.57, 8.04, 27.03], [1.74, 10.2, 28.46], [-0.92, 10.24, 28.51], [2.92, 5.91, 28.63], [0.26, 6.45, 29.16], [3.92, 8.23, 30.0], [1.27, 8.75, 30.5], [-0.25, 4.43, 30.64], [2.42, 4.47, 30.67], [2.6, 6.63, 32.11], [-0.07, 6.65, 32.15], [2.88, 9.7, 32.29], [0.19, 10.16, 32.72], [4.9, 4.7, 33.82], [2.24, 5.03, 34.05], [-0.27, 8.15, 34.25], [2.38, 8.2, 34.27], [8.24, 9.83, 3.12], [7.29, 13.88, 3.25], [4.6, 13.87, 3.25], [7.05, 11.8, 4.77], [4.39, 11.76, 4.8], [6.85, 8.68, 4.97], [9.51, 8.28, 5.31], [4.88, 13.77, 6.3], [7.56, 13.28, 6.78], [4.6, 10.27, 6.91], [7.26, 10.24, 6.94], [7.09, 8.08, 8.38], [9.75, 8.04, 8.42], [5.92, 12.37, 8.55], [8.59, 11.84, 9.06], [4.93, 10.06, 9.9], [7.6, 9.53, 10.42], [9.93, 6.57, 10.55], [7.27, 6.53, 10.59], [6.25, 11.66, 12.03], [8.92, 11.62, 12.06], [5.93, 8.65, 12.19], [8.6, 8.12, 12.7], [4.9, 6.34, 13.59], [6.72, 13.15, 14.04], [9.11, 10.14, 14.18], [6.46, 10.1, 14.22], [6.26, 8.0, 15.71], [8.94, 7.98, 15.72], [5.19, 12.12, 15.86], [7.91, 11.71, 16.25], [6.67, 9.61, 17.65], [9.3, 9.84, 17.57], [6.55, 6.42, 17.75], [9.21, 6.45, 17.77], [7.9, 11.64, 19.19], [5.19, 11.95, 19.54], [5.82, 8.15, 19.56], [8.5, 7.97, 19.84], [6.25, 10.04, 21.25], [8.9, 10.1, 21.25], [7.28, 5.88, 21.42], [9.93, 6.25, 21.65], [8.45, 8.08, 22.78], [5.76, 8.54, 23.21], [8.71, 11.58, 23.36], [6.03, 11.59, 23.4], [7.07, 6.46, 24.83], [9.74, 6.51, 24.86], [7.38, 9.48, 25.01], [4.72, 10.0, 25.5], [8.38, 11.78, 26.35], [6.56, 5.04, 26.87], [9.56, 7.98, 27.0], [6.9, 8.03, 27.04], [7.07, 10.2, 28.47], [4.41, 10.24, 28.5], [8.25, 5.9, 28.62], [5.59, 6.45, 29.16], [9.25, 8.23, 30.0], [6.6, 8.75, 30.5], [5.08, 4.43, 30.64], [7.75, 4.47, 30.66], [7.93, 6.63, 32.11], [5.26, 6.65, 32.15], [8.21, 9.7, 32.29], [5.52, 10.16, 32.72], [10.23, 4.7, 33.82], [7.57, 5.03, 34.05], [5.06, 8.15, 34.25], [7.71, 8.2, 34.27], [5.07, 2.76, 17.07]], "top_of_the_easiest_route_A": [[4.79, 2.62, 1.3], [3.91, 6.43, 1.41], [2.05, 1.29, 35.96], [2.68, -2.44, 36.03], [3.94, 9.91, 1.3], [3.06, 13.72, 1.41], [1.2, 8.58, 35.96], [1.83, 4.85, 36.03], [9.27, 9.91, 1.3], [8.4, 13.72, 1.41], [6.54, 8.58, 35.96], [7.16, 4.85, 36.03], [0.61, 0.87, 1.27], [3.28, 0.9, 1.29], [-0.18, 4.75, 1.32], [2.45, 4.89, 1.36], [1.06, 2.87, 2.79], [0.92, 2.97, 35.71], [3.59, 2.89, 35.89], [4.34, -1.02, 35.93], [1.64, -0.72, 36.26], [-0.23, 8.16, 1.27], [2.44, 8.19, 1.29], [-1.02, 12.04, 1.32], [1.61, 12.19, 1.36], [0.22, 10.16, 2.79], [0.08, 10.26, 35.71], [2.75, 10.18, 35.89], [3.49, 6.27, 35.93], [0.8, 6.57, 36.26], [5.1, 8.16, 1.27], [7.77, 8.19, 1.29], [4.31, 12.04, 1.32], [6.94, 12.19, 1.36], [5.54, 10.16, 2.79], [5.41, 10.26, 35.71], [8.08, 10.18, 35.89], [8.82, 6.27, 35.93], [6.13, 6.57, 36.26], [2.08, 1.13, 2.97], [1.33, 4.89, 3.08], [4.01, 6.22, 4.98], [3.98, 2.75, 5.16], [1.33, 4.68, 6.53], [1.3, 1.2, 6.72], [4.0, 2.5, 8.64], [3.12, 6.32, 8.82], [1.34, 0.94, 10.17], [0.45, 4.77, 10.35], [4.0, -1.23, 12.27], [3.13, 2.59, 12.46], [0.48, 4.52, 13.83], [0.45, 1.05, 14.01], [3.13, 2.39, 15.91], [3.22, -1.16, 16.01], [0.57, 0.84, 17.58], [-0.35, 4.64, 17.7], [3.17, -1.16, 19.37], [2.99, 2.38, 19.48], [0.32, 1.04, 21.34], [0.41, 4.48, 21.6], [3.02, 2.58, 22.94], [3.98, -1.18, 23.24], [0.35, 4.76, 25.06], [1.23, 0.94, 25.22], [3.84, -0.97, 26.62], [3.89, 2.5, 26.78], [1.18, 1.21, 28.7], [2.06, -2.62, 28.9], [3.84, 2.75, 30.25], [4.73, -1.07, 30.42], [2.01, -2.38, 32.33], [2.03, 1.12, 32.52], [4.68, -0.84, 33.89], [4.72, 2.63, 34.11], [1.24, 8.42, 2.97], [0.49, 12.18, 3.08], [3.17, 13.51, 4.98], [3.13, 10.04, 5.17], [0.49, 11.97, 6.53], [0.46, 8.49, 6.72], [3.16, 9.79, 8.64], [2.28, 13.61, 8.82], [0.49, 8.24, 10.18], [-0.39, 12.06, 10.36], [3.15, 6.06, 12.27], [2.28, 9.88, 12.47], [-0.36, 11.81, 13.83], [-0.4, 8.34, 14.02], [2.27, 9.67, 15.92], [2.36, 6.14, 16.02], [-0.3, 8.13, 17.63], [-1.18, 11.95, 17.7], [2.33, 6.11, 19.39], [2.17, 9.64, 19.49], [-0.5, 8.37, 21.35], [-0.46, 11.81, 21.6], [2.17, 9.86, 22.96], [3.05, 6.05, 23.15], [-0.5, 12.06, 25.06], [0.39, 8.26, 25.24], [3.0, 6.33, 26.58], [3.06, 9.79, 26.78], [0.33, 8.5, 28.7], [1.22, 4.67, 28.89], [2.99, 10.04, 30.25], [3.88, 6.22, 30.41], [1.17, 4.9, 32.33], [1.19, 8.41, 32.52], [3.84, 6.45, 33.88], [3.88, 9.92, 34.12], [6.57, 8.42, 2.97], [5.82, 12.18, 3.08], [8.5, 13.51, 4.98], [8.46, 10.04, 5.16], [5.82, 11.97, 6.53], [5.79, 8.49, 6.72], [8.49, 9.79, 8.64], [7.61, 13.61, 8.82], [5.82, 8.24, 10.17], [4.94, 12.06, 10.35], [8.48, 6.06, 12.27], [7.61, 9.88, 12.46], [4.96, 11.8, 13.83], [4.93, 8.34, 14.01], [7.62, 9.67, 15.9], [7.7, 6.14, 16.03], [5.05, 8.12, 17.58], [4.16, 11.94, 17.71], [7.66, 6.11, 19.4], [7.47, 9.66, 19.49], [4.81, 8.32, 21.35], [4.84, 11.76, 21.59], [7.51, 9.88, 22.94], [8.39, 6.07, 23.15], [4.84, 12.06, 25.06], [5.72, 8.24, 25.23], [8.33, 6.32, 26.58], [8.38, 9.79, 26.78], [5.67, 8.49, 28.7], [6.55, 4.67, 28.89], [8.33, 10.04, 30.25], [9.21, 6.22, 30.41], [6.5, 4.91, 32.33], [6.52, 8.4, 32.52], [9.17, 6.45, 33.88], [9.21, 9.92, 34.11], [3.76, 2.53, 3.13], [2.8, 6.58, 3.25], [0.1, 6.58, 3.25], [2.55, 4.5, 4.77], [-0.11, 4.45, 4.8], [2.34, 1.39, 4.97], [4.99, 0.98, 5.32], [0.37, 6.46, 6.3], [3.05, 5.96, 6.79], [0.08, 2.96, 6.92], [2.74, 2.93, 6.95], [2.56, 0.77, 8.39], [5.23, 0.72, 8.43], [1.4, 5.05, 8.56], [4.06, 4.52, 9.08], [0.4, 2.74, 9.92], [3.06, 2.21, 10.43], [5.4, -0.75, 10.56], [2.73, -0.8, 10.6], [1.71, 4.34, 12.04], [4.38, 4.31, 12.08], [1.41, 1.3, 12.2], [4.08, 0.8, 12.7], [0.3, -1.0, 13.67], [2.11, 5.89, 14.02], [4.57, 2.81, 14.19], [1.91, 2.77, 14.22], [1.66, 0.69, 15.73], [4.34, 0.69, 15.74], [0.7, 4.72, 15.87], [3.41, 4.41, 16.19], [2.03, 2.35, 17.64], [4.67, 2.54, 17.64], [2.01, -0.92, 17.68], [4.68, -0.9, 17.71], [3.32, 4.36, 19.09], [0.58, 4.78, 19.56], [2.67, -1.26, 21.38], [4.18, 0.73, 19.66], [1.79, 2.75, 21.18], [4.44, 2.84, 21.2], [4.45, -1.43, 21.27], [6.09, -0.86, 22.1], [4.01, 0.79, 22.7], [1.29, 1.3, 23.19], [4.3, 4.29, 23.35], [1.63, 4.29, 23.41], [2.62, -0.8, 24.83], [5.28, -0.74, 24.88], [2.99, 2.16, 24.96], [0.32, 2.75, 25.54], [3.91, 4.51, 26.3], [2.1, -2.21, 26.87], [5.11, 0.73, 27.0], [2.45, 0.77, 27.03], [2.62, 2.94, 28.45], [-0.05, 2.98, 28.5], [3.8, -1.37, 28.62], [1.13, -0.82, 29.16], [4.79, 0.96, 30.0], [2.13, 1.48, 30.49], [0.61, -2.84, 30.63], [3.28, -2.8, 30.66], [3.46, -0.64, 32.11], [0.79, -0.63, 32.14], [3.74, 2.42, 32.29], [1.04, 2.88, 32.72], [5.76, -2.58, 33.82], [3.09, -2.25, 34.05], [0.58, 0.86, 34.25], [3.23, 0.91, 34.27], [2.92, 9.82, 3.13], [1.95, 13.87, 3.25], [-0.74, 13.87, 3.25], [1.71, 11.79, 4.77], [-0.95, 11.74, 4.8], [1.49, 8.68, 4.97], [4.15, 8.27, 5.32], [-0.47, 13.75, 6.3], [2.21, 13.25, 6.79], [-0.76, 10.25, 6.92], [1.9, 10.22, 6.96], [1.72, 8.06, 8.4], [4.38, 8.01, 8.43], [0.56, 12.34, 8.56], [3.22, 11.81, 9.08], [-0.45, 10.03, 9.92], [2.21, 9.5, 10.44], [4.56, 6.54, 10.56], [1.89, 6.5, 10.6], [0.87, 11.62, 12.04], [3.54, 11.59, 12.08], [0.56, 8.59, 12.21], [3.24, 8.09, 12.7], [-0.54, 6.29, 13.68], [1.28, 13.16, 14.02], [3.72, 10.1, 14.2], [1.07, 10.06, 14.23], [0.81, 7.98, 15.76], [3.51, 7.99, 15.75], [-0.14, 12.03, 15.87], [2.56, 11.68, 16.22], [1.19, 9.62, 17.68], [3.81, 9.8, 17.71], [1.16, 6.36, 17.69], [3.83, 6.41, 17.73], [2.5, 11.66, 19.17], [-0.22, 12.04, 19.54], [0.65, 8.0, 19.6], [3.3, 7.95, 19.76], [0.95, 10.04, 21.16], [3.6, 10.1, 21.21], [2.23, 5.62, 21.34], [4.76, 6.31, 21.8], [3.07, 8.06, 22.66], [0.4, 8.74, 23.24], [3.44, 11.58, 23.33], [0.78, 11.63, 23.38], [1.77, 6.5, 24.8], [4.44, 6.55, 24.84], [2.15, 9.46, 24.97], [-0.52, 10.06, 25.56], [3.08, 11.8, 26.3], [1.26, 5.09, 26.87], [4.28, 8.01, 26.98], [1.61, 8.06, 27.03], [1.78, 10.23, 28.45], [-0.89, 10.27, 28.5], [2.96, 5.92, 28.61], [0.29, 6.48, 29.16], [3.95, 8.25, 29.99], [1.29, 8.77, 30.49], [-0.23, 4.45, 30.63], [2.44, 4.49, 30.66], [2.62, 6.65, 32.11], [-0.05, 6.66, 32.14], [2.89, 9.71, 32.29], [0.2, 10.17, 32.72], [4.92, 4.71, 33.82], [2.25, 5.04, 34.05], [-0.27, 8.16, 34.25], [2.39, 8.2, 34.27], [8.24, 9.82, 3.13], [7.28, 13.87, 3.25], [4.59, 13.87, 3.25], [7.04, 11.79, 4.77], [4.38, 11.74, 4.8], [6.82, 8.68, 4.97], [9.48, 8.27, 5.32], [4.86, 13.75, 6.3], [7.54, 13.26, 6.79], [4.57, 10.25, 6.92], [7.23, 10.22, 6.95], [7.05, 8.06, 8.4], [9.71, 8.01, 8.43], [5.89, 12.34, 8.56], [8.55, 11.81, 9.08], [4.88, 10.03, 9.92], [7.54, 9.5, 10.43], [9.89, 6.54, 10.56], [7.22, 6.49, 10.6], [6.2, 11.62, 12.04], [8.87, 11.6, 12.07], [5.89, 8.59, 12.21], [8.57, 8.09, 12.7], [4.79, 6.29, 13.67], [6.6, 13.17, 14.01], [9.06, 10.1, 14.19], [6.4, 10.06, 14.22], [6.15, 7.97, 15.73], [8.85, 7.98, 15.75], [5.19, 12.02, 15.87], [7.9, 11.68, 16.18], [6.52, 9.62, 17.64], [9.14, 9.81, 17.68], [6.5, 6.37, 17.7], [9.17, 6.4, 17.73], [7.77, 11.64, 19.05], [5.13, 12.02, 19.53], [5.94, 8.05, 19.58], [8.62, 7.97, 19.75], [6.29, 10.07, 21.17], [8.94, 10.11, 21.21], [7.38, 5.84, 21.39], [10.02, 6.27, 21.71], [8.45, 8.08, 22.7], [5.75, 8.64, 23.2], [8.8, 11.58, 23.38], [6.12, 11.65, 23.34], [7.11, 6.5, 24.8], [9.78, 6.54, 24.84], [7.46, 9.48, 24.97], [4.8, 10.05, 25.52], [8.41, 11.8, 26.31], [6.59, 5.1, 26.87], [9.6, 8.01, 26.98], [6.94, 8.06, 27.02], [7.1, 10.22, 28.45], [4.44, 10.27, 28.5], [8.29, 5.92, 28.61], [5.62, 6.48, 29.16], [9.28, 8.25, 29.99], [6.62, 8.77, 30.49], [5.1, 4.45, 30.63], [7.77, 4.49, 30.66], [7.95, 6.64, 32.11], [5.28, 6.66, 32.14], [8.22, 9.71, 32.29], [5.53, 10.16, 32.72], [10.25, 4.71, 33.82], [7.58, 5.04, 34.05], [5.06, 8.16, 34.25], [7.72, 8.2, 34.27], [1.47, 0.75, 19.56]]}, "run_times": ["search for forms and paths on the learned potential PET-MAD, 3 runs (241 to 361 atoms): 7 to 25,617 s each on 16 vCPUs (AMD EPYC 9755, Intel Xeon).", "r²SCAN relaxations of forms, paths and saddles in the DFT code, 50 runs (241 to 361 atoms): 56 to 14,217 s each on 16 vCPUs (AMD EPYC, AMD EPYC 9755, Intel Xeon, Intel Xeon 6975P-C, Intel Xeon Platinum 8488C).", "search for forms and paths on the learned potential PET-MAD, 25 runs (241 to 361 atoms): 2 to 9,243 s each on 8 vCPUs (AMD EPYC, Intel Xeon).", "r²SCAN relaxations of forms, paths and saddles in the DFT code, 7 runs (361 atoms): 41 to 183 s each on one H100.", "r²SCAN single point, with a search for lower electronic states, in the DFT code, 14 runs (241 to 361 atoms): 31 to 76 s each on one H100.", "HSE06 stresses of the perfect crystal, for its lattice, in the DFT code (12 atoms): 40 s on 16 vCPUs (AMD EPYC).", "HSE06 single point, with a search for lower electronic states, in the DFT code, 6 runs (241 to 361 atoms): 64 to 129 s each on one H100.", "r²SCAN electronic permittivity of the perfect crystal (12 atoms): 41 s on 16 vCPUs (AMD EPYC).", "DD-PBE0 stresses of the perfect crystal, for its lattice, in the DFT code (12 atoms): 44 s on 16 vCPUs (AMD EPYC).", "DD-PBE0 single point, with a search for lower electronic states, in the DFT code, 6 runs (241 to 361 atoms): 73 to 176 s each on one H100.", "PBEsol stresses of the perfect crystal, for its lattice, in the DFT code (12 atoms): 12 s on 16 vCPUs (AMD EPYC).", "PBEsol single point, with a search for lower electronic states, in the DFT code, 5 runs (241 to 361 atoms): 15 to 40 s each on one H100.", "r²SCAN single point, with a search for lower electronic states, in the DFT code, 2 runs (240 to 360 atoms): 30 to 36 s each on one H200.", "HSE06 single point, with a search for lower electronic states, in the DFT code, 2 runs (240 to 360 atoms): 63 to 117 s each on one H200.", "DD-PBE0 single point, with a search for lower electronic states, in the DFT code, 2 runs (240 to 360 atoms): 66 to 133 s each on one H200.", "PBEsol single point, with a search for lower electronic states, in the DFT code, 2 runs (240 to 360 atoms): 16 to 21 s each on one H200.", "r²SCAN band edges of the perfect crystal (12 atoms): 7 s on 16 vCPUs (Intel Xeon).", "HSE06 band edges of the perfect crystal (12 atoms): 17 s on 16 vCPUs (AMD EPYC).", "DD-PBE0 band edges of the perfect crystal (12 atoms): 18 s on 16 vCPUs (AMD EPYC).", "PBEsol band edges of the perfect crystal (12 atoms): 7 s on 16 vCPUs (AMD EPYC).", "r²SCAN relaxations of forms, paths and saddles in the DFT code (241 atoms): 11,079 s on 32 vCPUs (Intel Xeon).", "r²SCAN single point, with a search for lower electronic states, in the DFT code, 4 runs (241 atoms): 616 to 926 s each on 16 vCPUs (AMD EPYC 9755, Intel Xeon).", "PBEsol single point, with a search for lower electronic states, in the DFT code (241 atoms): 250 s on 16 vCPUs (AMD EPYC)."]}